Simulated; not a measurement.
{"formula": "BaPb3Ti4O12", "space_group": "Pmm2", "property": "orbital make-up of the electronic states", "method": {"name": "r²SCAN, with Löwdin's projections of the states", "program": "our DFT code", "known_error": "In our tests on 61 crystals, our DFT code and VASP agreed within 0.05 eV on a centre and 1 point on a share nine times in ten, but another choice of orbitals often changes a share by 10 to 60% of itself, and typically moves a centre by 0.1 eV, or by 0.3 for an early metal's d and 0.7 for a metal's p."}, "notes": ["Our DFT code projects the states on free atoms' orbitals, made orthogonal by Löwdin's method, and our own script averages over energy, so counts and shares are approximate.", "A shell's centre is the mean energy of the middle 80% of its filled states, over all its element's atoms, and its marks are the means around their 10% and 90% points. Its count includes its share of the bonds, so a formally empty shell has one too.", "What a shell has below the lowest energy that is counted, as in the 2s bands of N, O and F, is left out, so its count can be short.", "Energies are from the valence-band top, and states are counted down to −12 eV, or −17 for Ba 5p and Pb 6s. A shell may have gaps between its marks, so its centre is a mean and needn't be a level. Weight in a distant band can pull a mark far out, and the centre too.", "The shares of the highest filled and the lowest empty state are means over any states that are degenerate with them. Those within 0.3 eV can differ, since a flatter band nearby can outweigh that state.", "The rest of the states lies in shells that aren't named, such as most elements' outer s, or in no orbital, as between the atoms. Most metals' empty p shells aren't projected on, so their neighbours' counts and shares take in part of that weight.", "The empty d shell of Ba is projected on for the shares, and not for the counts.", "The d shell of Ba is wide enough to take in part of the neighbours' states, so its weight in the filled states can be too high.", "These states are calculated without spin–orbit coupling, which would split Ba 5p and Pb 6p.", "The remaining notes are on the crystal's structure and ground state.", "The gap in r²SCAN is typically 20 to 30% too narrow, by our tests."], "structure": {"cell": {"a": 3.892, "b": 15.553, "c": 4.315}, "sites": [["Ba", "1a", 0, 0, 0.0031], ["Pb", "1b", 0, 0.5, 0.0737], ["Pb", "2g", 0, 0.252, 0.0759], ["Ti", "2h", 0.5, 0.1264, 0.5241], ["Ti", "2h", 0.5, 0.3756, 0.5282], ["O", "1c", 0.5, 0, 0.4686], ["O", "1d", 0.5, 0.5, 0.4341], ["O", "2g", 0, 0.1274, 0.4477], ["O", "2g", 0, 0.3759, 0.4362], ["O", "2h", 0.5, 0.126, 0.9339], ["O", "2h", 0.5, 0.2516, 0.433], ["O", "2h", 0.5, 0.3756, 0.9336]], "relaxed_in": "r²SCAN", "starting_structure": "a guess, made by putting other elements into another crystal's structure, and relaxing or resizing it with learned potentials"}, "values": {"filled_shells": {"Ba 5p": {"electrons_per_atom": 5.9, "centre_eV": -10.72, "lower_mark_eV": -10.9, "upper_mark_eV": -9.0}, "Pb 6s": {"electrons_per_atom": 1.8, "centre_eV": -5.42, "lower_mark_eV": -7.3, "upper_mark_eV": -0.7}, "Pb 6p": {"electrons_per_atom": 0.9, "centre_eV": -3.43, "lower_mark_eV": -4.7, "upper_mark_eV": -1.1}, "Ti 3d": {"electrons_per_atom": 2.0, "centre_eV": -3.45, "lower_mark_eV": -5.0, "upper_mark_eV": -1.8}, "O 2p": {"electrons_per_atom": 4.9, "centre_eV": -2.68, "lower_mark_eV": -4.6, "upper_mark_eV": -1.0}}, "shares_within_0.3_eV_of_the_valence_band_top_percent": {"O 2p": 66, "Pb 6s": 25, "Pb 6p": 6, "Ti 3d": 2, "the rest": 2}, "shares_within_0.3_eV_of_the_conduction_band_bottom_percent": {"Ti 3d": 95, "O 2p": 3}, "shares_of_the_highest_filled_state_percent": {"O 2p": 67, "Pb 6s": 26, "Pb 6p": 5, "Ti 3d": 1, "the rest": 1}, "shares_of_the_lowest_empty_state_percent": {"Ti 3d": 99, "Ba 5d": 1}}, "ground_state": {"method": "r²SCAN", "program": "our DFT code", "energy_above_hull_meV_per_atom": 4, "magnetic_order": "none"}, "notes_on_the_results": {"notes": ["The highest energy at which Ba 5p holds most of the states is −10.46 eV, and the next band begins 2.85 eV above that."]}, "run_times": {"this_property": ["Our DFT code, r²SCAN single point with density of states, 2 runs (20 atoms, 126 k-points, 728-point k-mesh for the density of states): 47 to 83 s each on 16 vCPUs.", "Of these, the runs added for the analysis of the shells (methods run: r²SCAN) used 13 vCPU-minutes.", "Of these, the runs added for the analysis of the band edges (methods run: r²SCAN) used 22 vCPU-minutes.", "A calculation may also rest on runs that weren't added for it."]}}